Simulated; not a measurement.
{"material": "R-3m Sb(0001) on P-3m1 SbTe(0001)", "family": "metals on semiconductors and insulators", "design": {"substrate": "SbTe", "film": "Sb", "fit": 1}, "method": "Our DFT code. r²SCAN+rVV10 with PAW at 480 eV and a dipole correction, on two stoichiometric slabs that meet at one interface, in vacuum. A metal's slab is about 12 Å thick, and another's about 18 to 22 Å, or less in the densest crystals. The learned potential PET-MAD, with D3, thins the strained film, relaxes each slab's far face, and searches the placings of a few stored endings. It moves a magnetic metal, and some other magnets, only as a whole, and those thin as a usual metal does. For up to three pairs of endings, DFT then relaxes up to 6 Å on each side of the interface, with the rest of the film rigid, and the same atoms of each slab alone. The values are those of the pair with the highest work of separation less the cost of its two cuts, which is the potential's less what the bare slabs gain in DFT. Band edges are the unstrained bulk crystals' in HSE06, plus spin–orbit shifts from r²SCAN in VASP where an element is as heavy as Cu (in a magnet, only with Se, Br, Te or I). They are lined up by the atoms' potentials in each slab's middle, and followed to the interface along any field there. Where a metal's carriers enter r²SCAN's own bands, they are read just behind the relaxed atoms. The crystals were relaxed once beforehand in VASP's r²SCAN+rVV10, and PET-MAD ranked their faces.", "check_against_measurements": {"summary": "The barriers were compared with published measurements on 249 pairs, whatever face was measured and with a pair's two barriers related by its measured gap, and were 0.45 eV off for electrons and 0.53 for holes (root mean square), with the largest misses on wide gaps. Their differences between two substrates under one metal beat predicting none, though for electrons only narrowly without the gaps of over 5 eV, but those between two metals on one substrate didn't: they were 0.44 eV off against 0.38, though 70% of those measured at 0.2 eV or more had the right sign. The works were compared with those of 62 pairs, mostly from liquid drops on ceramics or glass and then raised by 28% (the median by which the solid metals' calculated surface energies exceed their liquids' measured surface tensions), and were 0.76 J/m² too high on average, most of all on nitrides, SiC and diamond, and their differences were worse than predicting none (1.04 against 0.54 J/m²). The dipole is unchecked. Where two metals' barriers were calculated to differ by 0.65 eV or more, the measured difference was typically a third of that, so a ranking of metals is the calculation's, and may not hold in real contacts. The 25 electron barriers that were calculated at 0.6 eV or less, with 1.5 eV or more for holes, were 0.5 eV too low on average. About a fifth of the library was added after this comparison: most of its magnets, ordered alloys and semimetals, every crystal of over 24 atoms, and those with Pr, Nd or a noble gas. Eleven electron barriers with those metals, seven of them Cr's, were then 0.77 eV off, or 0.43 without Cr on BN, which was 2.2 eV too low. Three more were stopped unfinished.", "properties": {"electron barrier": {"bar": "missed, with an error in a change of substrate of 0.63 eV, against a bar of 0.40 and 1.31 for predicting no change", "least_change_taken_as_resolved": "0.65 eV"}, "hole barrier": {"bar": "missed, with an error in a change of substrate of 0.80 eV, against a bar of 0.40 and 1.71 for predicting no change", "least_change_taken_as_resolved": "0.8 eV"}}, "failed": {"a barrier's change between two metals on one substrate": "an error of 0.44 eV, against a bar of 0.40 and 0.38 for predicting no change", "work of separation": "an error in a change of 1.04 J/m², against a bar of 0.45 and 0.54 for predicting no change"}}, "known_limit": "Against measurements of liquid metals on crystals with a gap, this method's works of separation did worse than predicting no change. They are those of ideal, clean faces, and can be many times the measured ones, above all on diamond, SiC and nitrides.", "no_result": "The band edges of bulk SbTe couldn't be calculated, so no DFT was run on the interface. The electrons did not reach self-consistency.", "run_times": ["structure search with the learned potential PET-MAD and D3 (20 atoms): 47 s on 16 vCPUs (AMD EPYC).", "r²SCAN+rVV10 potentials and edges of a bulk crystal in our DFT code (12 atoms): 6 s on 16 vCPUs (AMD EPYC).", "HSE06 band edges of a bulk crystal in our DFT code (12 atoms): 38 s on 16 vCPUs (AMD EPYC).", "a step, with no result: 763 s on 16 vCPUs (AMD EPYC)."]}